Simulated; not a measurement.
{"material": "P-4m2 InGaP₂(100) [zincblende (110)] on Fd-3m ZnAl₂S₄(110)", "family": "junctions of semiconductors and insulators", "design": {"substrate": "ZnAl2S4", "film": "InGaP2", "fit": 1}, "method": "One abrupt interface between two stoichiometric slabs in vacuum, at 0 K, with the film strained to the substrate. Indices are on the axes of each space group's standard setting. Each crystal was relaxed beforehand in r²SCAN+rVV10 in VASP. The learned potential PET-MAD ranked its faces and endings, and with D3 chose the arrangement, and but for magnetic metals and some other magnets set the film's thinning and inner displacements and each slab's far face, which DFT holds as they are. r²SCAN+rVV10 in our DFT code (PAW, 480 eV, dipole correction) relaxed up to 6 Å on each side of the interface, and the same atoms of each slab alone, for up to three pairs of endings. The values are those of the pair with the highest work of separation less the cost of its two cuts, which is the potential's less what the bare slabs gain in DFT. Band edges are those of the unstrained bulk crystals in HSE06, plus any spin–orbit shift from r²SCAN in VASP, lined up by the atoms' potentials in each slab's middle, and followed to the interface along any field there.", "check_against_measurements": {"summary": "The valence offsets were compared with published measurements on 103 pairs, whatever face was measured, and the conduction offsets on 40, many of them derived from measured gaps. They were 0.91 and 0.93 eV off (root mean square). Half of the valence offsets were within 0.38 eV, but 19 missed by over 1 eV, and the worst by 3.9 eV. Sorted afterwards, those with a face that is said to be made neutral by a partly filled plane, or with a warning of a field, did no better than predicting no change, and those with a gap of over 6 eV were about 1.2 eV off. The work and the dipole are unchecked. About a fifth of the library was added after this comparison: most of its magnets, ordered alloys and semimetals, every crystal of over 24 atoms, and those with Pr, Nd or a noble gas.", "properties": {"valence offset": {"bar": "missed, with a mean error in a change of 0.92 eV, against a bar of 0.35 and 1.76 for predicting no change", "least_change_taken_as_resolved": "0.95 eV"}, "conduction offset": {"bar": "missed, with a mean error in a change of 0.70 eV, against a bar of 0.35 and 1.42 for predicting no change", "least_change_taken_as_resolved": "0.95 eV"}}}, "known_limit": "Our DFT code often warns that a k-mesh, which is shifted off Γ, lacks the crystal's symmetry. For 107 bulk crystals with that warning, the HSE06 gaps were within 0.1 eV of VASP's. Its effect on the slabs is untested.", "warnings": ["Under this face, InGaP₂'s ordered cell has planes with unlike shares of In and Ga, where a random alloy's are alike. So its bare levels and the values belong to this ordering and ending, and needn't be the alloy's.", "InGaP₂ is a small ordered cell, which stands for a crystal whose mixed atoms are usually disordered. Its gap and band edges may differ from a random one's by a few tenths of an eV.", "Nothing tests how far the two crystals would react in time, or whether this interface could be grown. Other faces, endings or oxygen contents can give very different values."], "caution": "Some of these results are doubtful; see the notes after them.", "substrate": {"formula": "ZnAl2S4", "space_group": "Fd-3m", "lattice_lengths_A": [9.982, 9.982, 9.982], "face": "(110)", "cells_in_the_ending": 1, "outer_planes_before_relaxing": "AlS₂, Zn₂Al₂S₄ at 1.9 Å (the cut goes through a plane of Al₂S₄, and leaves it partly filled, with AlS₂)", "on_the_relaxed_bare_face": "each element's outermost atom lies at a depth of 0.0 Å for S, 0.6 Å for Al and 1.6 Å for Zn", "hse06_gap_eV": 3.41, "r2scan_rvv10_gap_without_spin_orbit_coupling_eV": 2.87, "spin_orbit_coupling_included": true, "bare_ionisation_energy_eV": 6.97, "bare_electron_affinity_eV": 3.56}, "film": {"formula": "InGaP2", "space_group": "P-4m2", "lattice_lengths_A": [3.985, 3.985, 5.709], "face": "(100)", "cells_in_the_ending": 1, "outer_planes_before_relaxing": "InP, GaP at 2.0 Å", "on_the_relaxed_bare_face": "each element's outermost atom lies at a depth of 0.0 Å for P, 0.5 Å for In and 2.1 Å for Ga", "note": "The lattice lengths are the unstrained crystal's, and the bare levels the strained film's.", "hse06_gap_eV": 1.78, "r2scan_rvv10_gap_without_spin_orbit_coupling_eV": 1.39, "spin_orbit_coupling_included": true, "bare_ionisation_energy_eV": 5.46, "bare_electron_affinity_eV": 3.68}, "fit": "3 cells of InGaP₂(100) on 1 of ZnAl₂S₄(110), with [011] along [1-10], in 70.5 Å² and 156 atoms; the film is strained by +2.3% and +0.9% in the plane and −0.7% along its normal", "values": {"valence_offset_eV": 1.48, "conduction_offset_eV": -0.15, "work_of_separation_J_per_m2": 0.65, "shortest_distance_across_A": 2.34, "interface_dipole_eV": -0.03, "alignment": "straddling (type I), with the lower conduction edge in InGaP₂ and the higher valence edge in InGaP₂"}, "standard_errors": {}, "definitions": {"valence_offset_eV": "The film's valence edge less the substrate's.", "conduction_offset_eV": "The film's conduction edge less the substrate's.", "work_of_separation_J_per_m2": "The energy to part the interface into two relaxed slabs, with the film still strained.", "shortest_distance_across_A": "The shortest distance between an atom of the substrate and one of the film.", "interface_dipole_eV": "How far joining raises the film's levels against the substrate's, from where a common vacuum level puts them."}, "search": ["the learned potential PET-MAD, with D3's dispersion, relaxed 32 placings of 2 pairs of endings, and has a work of separation of 0.65 J/m² for this one", "ZnAl₂S₄ ends, before relaxing and in one cell of its face, in AlS₂, Zn₂Al₂S₄ at 1.9 Å (the cut goes through a plane of Al₂S₄, and leaves it partly filled, with AlS₂)", "InGaP₂ ends, before relaxing and in one cell of its face, in InP, GaP at 2.0 Å", "InGaP₂'s indices are on its ordered cell's axes, and its (100) is the (110) face of its parent zincblende"], "other_endings": ["in the same DFT with InGaP₂ ending in GaP, InP at 2.0 Å, which ranks 0.08 J/m² behind: valence offset +1.66 eV, conduction offset +0.03 eV, dipole +0.48 eV and work of separation 0.58 J/m², with a bare ionisation energy of 5.79 eV for InGaP₂ and P–Al nearest across (its joined cell's furthest atom, of S, moved 0.82 Å; less sure, for a rearranged bare slab)"], "bonding": "shortest distance across 2.34 Å (P–Al, the film's atom first); contacts within 1.17 times their covalent radii and 0.7 Å of both atoms' shortest: P–Al 1.4 per nm² at 2.34 Å, In–S 2.8 per nm² at 2.55–2.71 Å", "structure": {"cell_A": [[7.058, 0.0, 0.0], [0.0, 9.982, 0.0], [0.0, 0.0, 60.48]], "symbols": "S Al S Zn Zn Al Al S S S S S S Al Al S S Zn Zn Al Al S S S S S S Al Al S S Zn Zn Al Al S S S S S S Al Al S S Zn Zn Al Al S S S S S S Al Al S S Zn Zn Al Al S S S S S S Al Al S S Zn Zn Al Al S S S S S Al S Ga P In P Ga P In P Ga P In P Ga P In P Ga P In P Ga P In P Ga P In P Ga P In P Ga P In P Ga P In P Ga P In P Ga P In P Ga P In P Ga P In P Ga P In P Ga P In P Ga P In P Ga P In P", "substrate_atoms": 84, "positions_from_the_learned_potential_A": [[7.06, 0.9, 7.59], [7.05, 8.89, 8.38], [7.05, 6.54, 8.07], [7.06, 2.34, 9.4], [3.53, 9.71, 10.23], [5.54, 6.06, 9.87], [1.51, 6.06, 9.87], [1.7, 8.53, 9.86], [1.84, 3.85, 9.58], [5.36, 8.53, 9.86], [5.21, 3.85, 9.57], [7.06, 6.34, 11.58], [3.53, 6.12, 11.21], [3.53, 3.75, 11.2], [7.06, 8.76, 11.62], [7.06, 1.15, 11.58], [3.53, 1.41, 11.62], [3.53, 7.4, 13.2], [7.06, 4.83, 13.38], [1.75, 1.3, 13.25], [5.31, 1.3, 13.25], [5.12, 3.66, 13.21], [5.38, 8.84, 13.29], [1.93, 3.66, 13.21], [1.67, 8.83, 13.29], [3.53, 1.34, 14.88], [7.06, 1.16, 14.88], [0.0, 8.73, 15.01], [3.53, 3.74, 15.01], [3.53, 6.15, 15.14], [7.06, 6.33, 15.14], [7.06, 2.5, 16.78], [3.53, 0.0, 16.78], [5.29, 6.24, 16.78], [1.76, 6.24, 16.78], [1.63, 8.64, 16.78], [1.89, 3.84, 16.78], [5.42, 8.64, 16.78], [5.16, 3.84, 16.78], [0.0, 6.33, 18.41], [3.53, 6.15, 18.41], [3.53, 3.74, 18.54], [0.0, 8.73, 18.54], [7.06, 1.16, 18.67], [3.53, 1.34, 18.67], [3.53, 7.49, 20.31], [0.0, 4.99, 20.31], [1.76, 1.25, 20.31], [5.29, 1.25, 20.31], [5.16, 3.65, 20.31], [5.42, 8.83, 20.31], [1.89, 3.65, 20.31], [1.63, 8.83, 20.31], [3.53, 1.34, 21.94], [0.0, 1.16, 21.94], [0.0, 8.73, 22.07], [3.53, 3.74, 22.07], [3.53, 6.15, 22.2], [0.0, 6.33, 22.2], [7.05, 2.48, 23.87], [3.53, 9.86, 23.69], [5.3, 6.25, 23.84], [1.76, 6.22, 23.81], [1.61, 8.65, 23.84], [1.92, 3.8, 23.86], [5.45, 8.63, 23.85], [5.19, 3.86, 23.87], [0.05, 6.29, 25.46], [3.48, 6.19, 25.44], [3.61, 3.86, 25.66], [0.02, 8.64, 25.7], [6.99, 1.15, 25.85], [3.61, 1.38, 25.5], [3.33, 7.52, 27.34], [0.17, 5.24, 27.53], [2.02, 1.14, 27.14], [5.11, 0.63, 27.05], [5.09, 4.24, 27.66], [5.44, 8.47, 27.44], [1.78, 3.46, 27.3], [1.58, 8.97, 27.41], [3.82, 1.32, 28.71], [3.2, 4.2, 28.95], [1.96, 6.18, 28.9], [1.97, 4.43, 52.21], [7.01, 3.37, 52.89], [5.8, 4.22, 50.79], [3.38, 3.44, 50.63], [2.26, 4.23, 48.66], [0.01, 3.32, 48.73], [5.8, 4.22, 46.72], [3.37, 3.45, 46.72], [2.27, 4.21, 44.74], [0.04, 3.3, 44.75], [5.8, 4.22, 42.77], [3.37, 3.45, 42.76], [2.27, 4.21, 40.79], [0.04, 3.3, 40.79], [5.8, 4.22, 38.81], [3.37, 3.45, 38.81], [2.27, 4.21, 36.83], [0.04, 3.3, 36.83], [5.8, 4.22, 34.88], [3.37, 3.44, 34.88], [2.25, 4.34, 32.97], [0.1, 3.25, 32.9], [5.67, 4.48, 31.35], [3.4, 3.42, 31.15], [4.32, 7.76, 52.21], [2.3, 6.69, 52.89], [1.1, 7.55, 50.79], [5.74, 6.77, 50.63], [4.61, 7.56, 48.66], [2.37, 6.65, 48.73], [1.09, 7.55, 46.72], [5.72, 6.78, 46.72], [4.62, 7.54, 44.74], [2.39, 6.62, 44.75], [1.09, 7.55, 42.77], [5.72, 6.78, 42.76], [4.62, 7.54, 40.79], [2.39, 6.62, 40.79], [1.09, 7.55, 38.81], [5.72, 6.78, 38.81], [4.62, 7.54, 36.83], [2.39, 6.62, 36.83], [1.08, 7.56, 34.85], [5.71, 6.77, 34.86], [4.64, 7.51, 32.84], [2.35, 6.7, 32.83], [0.91, 7.63, 30.91], [5.55, 6.85, 30.75], [6.68, 1.1, 52.21], [4.66, 0.04, 52.89], [3.45, 0.89, 50.79], [1.03, 0.11, 50.63], [6.96, 0.91, 48.66], [4.72, 9.98, 48.73], [3.45, 0.89, 46.72], [1.02, 0.12, 46.72], [6.98, 0.89, 44.74], [4.74, 9.95, 44.75], [3.45, 0.89, 42.77], [1.02, 0.12, 42.76], [6.98, 0.89, 40.79], [4.74, 9.95, 40.79], [3.45, 0.89, 38.81], [1.02, 0.12, 38.81], [6.98, 0.89, 36.83], [4.74, 9.95, 36.83], [3.44, 0.88, 34.84], [1.0, 0.12, 34.86], [7.02, 0.8, 32.81], [4.76, 9.92, 32.86], [3.2, 0.85, 31.12], [0.84, 0.18, 30.74]], "relaxed_positions_A": [[7.06, 0.9, 7.59], [7.05, 8.89, 8.38], [7.05, 6.54, 8.07], [7.06, 2.34, 9.4], [3.53, 9.71, 10.23], [5.54, 6.06, 9.87], [1.51, 6.06, 9.87], [1.7, 8.53, 9.86], [1.84, 3.85, 9.58], [5.36, 8.53, 9.86], [5.21, 3.85, 9.57], [7.06, 6.34, 11.58], [3.53, 6.12, 11.21], [3.53, 3.75, 11.2], [7.06, 8.76, 11.62], [7.06, 1.15, 11.58], [3.53, 1.41, 11.62], [3.53, 7.4, 13.2], [7.06, 4.83, 13.38], [1.75, 1.3, 13.25], [5.31, 1.3, 13.25], [5.12, 3.66, 13.21], [5.38, 8.84, 13.29], [1.93, 3.66, 13.21], [1.67, 8.83, 13.29], [3.53, 1.34, 14.88], [7.06, 1.16, 14.88], [0.0, 8.73, 15.01], [3.53, 3.74, 15.01], [3.53, 6.15, 15.14], [7.06, 6.33, 15.14], [7.06, 2.5, 16.78], [3.53, 0.0, 16.78], [5.29, 6.24, 16.78], [1.76, 6.24, 16.78], [1.63, 8.64, 16.78], [1.89, 3.84, 16.78], [5.42, 8.64, 16.78], [5.16, 3.84, 16.78], [0.0, 6.33, 18.41], [3.53, 6.15, 18.41], [3.53, 3.74, 18.54], [0.0, 8.73, 18.54], [7.06, 1.16, 18.67], [3.53, 1.34, 18.67], [3.53, 7.49, 20.31], [0.0, 4.99, 20.31], [1.76, 1.25, 20.31], [5.29, 1.25, 20.31], [5.16, 3.65, 20.31], [5.42, 8.83, 20.31], [1.89, 3.65, 20.31], [1.63, 8.83, 20.31], [3.53, 1.34, 21.94], [0.0, 1.16, 21.94], [0.0, 8.73, 22.07], [3.53, 3.74, 22.07], [3.53, 6.15, 22.2], [0.0, 6.33, 22.2], [7.06, 2.49, 23.88], [3.53, 9.87, 23.71], [5.3, 6.25, 23.85], [1.76, 6.22, 23.82], [1.61, 8.65, 23.84], [1.92, 3.8, 23.86], [5.45, 8.63, 23.85], [5.18, 3.86, 23.87], [0.04, 6.29, 25.46], [3.48, 6.19, 25.44], [3.62, 3.85, 25.68], [0.02, 8.65, 25.7], [6.99, 1.17, 25.86], [3.61, 1.38, 25.51], [3.33, 7.52, 27.35], [0.17, 5.25, 27.54], [2.02, 1.14, 27.16], [5.11, 0.63, 27.06], [5.09, 4.24, 27.65], [5.44, 8.47, 27.44], [1.79, 3.46, 27.32], [1.57, 8.96, 27.4], [3.82, 1.3, 28.72], [3.2, 4.21, 28.97], [1.96, 6.18, 28.92], [1.97, 4.43, 52.23], [7.0, 3.37, 52.91], [5.8, 4.23, 50.81], [3.38, 3.44, 50.64], [2.25, 4.24, 48.68], [0.01, 3.33, 48.75], [5.79, 4.23, 46.74], [3.36, 3.45, 46.74], [2.27, 4.22, 44.76], [0.03, 3.3, 44.76], [5.79, 4.23, 42.79], [3.36, 3.45, 42.78], [2.27, 4.22, 40.81], [0.03, 3.3, 40.81], [5.79, 4.23, 38.83], [3.36, 3.45, 38.83], [2.27, 4.22, 36.85], [0.03, 3.3, 36.85], [5.8, 4.22, 34.89], [3.36, 3.45, 34.89], [2.25, 4.34, 32.99], [0.1, 3.25, 32.92], [5.68, 4.48, 31.37], [3.4, 3.42, 31.16], [4.32, 7.76, 52.23], [2.3, 6.7, 52.91], [1.09, 7.55, 50.81], [5.73, 6.77, 50.64], [4.61, 7.57, 48.68], [2.36, 6.66, 48.75], [1.09, 7.55, 46.74], [5.72, 6.78, 46.74], [4.62, 7.55, 44.76], [2.38, 6.63, 44.76], [1.09, 7.55, 42.79], [5.72, 6.78, 42.78], [4.62, 7.55, 40.81], [2.38, 6.63, 40.81], [1.09, 7.55, 38.83], [5.72, 6.78, 38.83], [4.62, 7.55, 36.85], [2.38, 6.63, 36.85], [1.08, 7.56, 34.88], [5.7, 6.77, 34.87], [4.64, 7.5, 32.85], [2.34, 6.71, 32.85], [0.9, 7.64, 30.95], [5.54, 6.85, 30.75], [6.67, 1.11, 52.23], [4.65, 0.04, 52.91], [3.45, 0.9, 50.81], [1.02, 0.12, 50.64], [6.96, 0.91, 48.68], [4.71, 9.98, 48.75], [3.44, 0.9, 46.74], [1.01, 0.13, 46.74], [6.97, 0.89, 44.76], [4.74, 9.96, 44.76], [3.44, 0.9, 42.79], [1.01, 0.13, 42.78], [6.97, 0.89, 40.81], [4.74, 9.96, 40.81], [3.44, 0.9, 38.83], [1.01, 0.13, 38.83], [6.97, 0.89, 36.85], [4.74, 9.96, 36.85], [3.44, 0.88, 34.86], [1.0, 0.12, 34.88], [7.02, 0.8, 32.83], [4.76, 9.91, 32.88], [3.2, 0.85, 31.15], [0.83, 0.19, 30.74]], "largest_force_eV_per_A": 0.037}, "notes_on_the_results": {"warnings": ["ZnAl₂S₄'s bare levels, and so the dipole, are those of its partly filled plane, and may be far from a real surface's. So may the line-up, where the crystals hardly bond.", "The joined cell has rearranged, moving an atom of S in ZnAl₂S₄ by 1.6 Å, and another search could end elsewhere.", "Alone, the slab of ZnAl₂S₄ has rearranged, moving an atom of Zn by 1.4 Å. Its bare levels are that slab's, and the work is measured against it."]}, "run_times": ["structure search with the learned potential PET-MAD and D3 (156 atoms): 435 s on 16 vCPUs (AMD EPYC).", "r²SCAN+rVV10 potentials and edges of a bulk crystal in our DFT code, 2 runs (4 to 14 atoms): 5 to 11 s each on 16 vCPUs (AMD EPYC, Intel Xeon).", "HSE06 band edges of a bulk crystal in our DFT code, 2 runs (4 to 14 atoms): 8 to 12 s each on 16 vCPUs (AMD EPYC).", "r²SCAN+rVV10 relaxation of a slab in our DFT code, 5 runs (72 to 156 atoms): 38 to 205 s each on 16 vCPUs (AMD EPYC, Intel Xeon).", "r²SCAN+rVV10 single point of a slab in our DFT code, 5 runs (72 to 156 atoms): 23 to 108 s each on 16 vCPUs (AMD EPYC)."]}